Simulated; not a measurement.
{"material": "F-43m ZnS(110) on R-3m RbDyS₂(10-11)", "family": "junctions of semiconductors and insulators", "design": {"substrate": "RbDyS2", "film": "ZnS", "fit": 1}, "method": "One abrupt interface between two stoichiometric slabs in vacuum, at 0 K, with the film strained to the substrate. Indices are on the axes of each space group's standard setting. Each crystal was relaxed beforehand in r²SCAN+rVV10 in VASP. The learned potential PET-MAD ranked its faces and endings, and with D3 chose the arrangement, and but for magnetic metals and some other magnets set the film's thinning and inner displacements and each slab's far face, which DFT holds as they are. r²SCAN+rVV10 in our DFT code (PAW, 480 eV, dipole correction) relaxed up to 6 Å on each side of the interface, and the same atoms of each slab alone, for up to three pairs of endings. The values are those of the pair with the highest work of separation less the cost of its two cuts, which is the potential's less what the bare slabs gain in DFT. Band edges are those of the unstrained bulk crystals in HSE06, plus any spin–orbit shift from r²SCAN in VASP, lined up by the atoms' potentials in each slab's middle, and followed to the interface along any field there.", "check_against_measurements": {"summary": "The valence offsets were compared with published measurements on 103 pairs, whatever face was measured, and the conduction offsets on 40, many of them derived from measured gaps. They were 0.91 and 0.93 eV off (root mean square). Half of the valence offsets were within 0.38 eV, but 19 missed by over 1 eV, and the worst by 3.9 eV. Sorted afterwards, those with a face that is said to be made neutral by a partly filled plane, or with a warning of a field, did no better than predicting no change, and those with a gap of over 6 eV were about 1.2 eV off. The work and the dipole are unchecked. About a fifth of the library was added after this comparison: most of its magnets, ordered alloys and semimetals, every crystal of over 24 atoms, and those with Pr, Nd or a noble gas.", "properties": {"valence offset": {"bar": "missed, with a mean error in a change of 0.92 eV, against a bar of 0.35 and 1.76 for predicting no change", "least_change_taken_as_resolved": "0.95 eV"}, "conduction offset": {"bar": "missed, with a mean error in a change of 0.70 eV, against a bar of 0.35 and 1.42 for predicting no change", "least_change_taken_as_resolved": "0.95 eV"}}}, "known_limit": "Where our DFT code holds a lanthanide's 4f shell in the core, it uses pslibrary's PAW files with an added f projector. That projector was set by agreement with VASP, so a repeat in VASP isn't wholly independent. Our DFT code often warns that a k-mesh, which is shifted off Γ, lacks the crystal's symmetry. For 107 bulk crystals with that warning, the HSE06 gaps were within 0.1 eV of VASP's. Its effect on the slabs is untested.", "warnings": ["The 4f electrons of Dy are held in the core, as for a trivalent atom, by pslibrary's PAW files with an added f projector that was set by agreement with VASP.", "Nothing tests how far the two crystals would react in time, or whether this interface could be grown. Other faces, endings or oxygen contents can give very different values."], "caution": "Some of these results are doubtful; see the notes after them.", "substrate": {"formula": "RbDyS2", "space_group": "R-3m", "lattice_lengths_A": [4.041, 4.041, 22.827], "face": "(10-11)", "cells_in_the_ending": 2, "outer_planes_before_relaxing": "Rb, S₂ at 0.8 Å, Dy₂ at 1.7 Å, S₂ at 2.7 Å", "on_the_relaxed_bare_face": "each element's outermost atom lies at a depth of 0.0 Å for Rb, 1.0 Å for S and 2.1 Å for Dy", "hse06_gap_eV": 3.14, "r2scan_rvv10_gap_without_spin_orbit_coupling_eV": 2.6, "spin_orbit_coupling_included": true, "bare_ionisation_energy_eV": 4.79, "bare_electron_affinity_eV": 1.65}, "film": {"formula": "ZnS", "space_group": "F-43m", "lattice_lengths_A": [5.37, 5.37, 5.37], "face": "(110)", "cells_in_the_ending": 1, "outer_planes_before_relaxing": "ZnS, ZnS at 1.9 Å", "on_the_relaxed_bare_face": "each element's outermost atom lies at a depth of 0.0 Å for S and 0.5 Å for Zn", "note": "The lattice lengths are the unstrained crystal's, and the bare levels the strained film's.", "hse06_gap_eV": 3.4, "r2scan_rvv10_gap_without_spin_orbit_coupling_eV": 2.7, "spin_orbit_coupling_included": true, "bare_ionisation_energy_eV": 6.73, "bare_electron_affinity_eV": 3.33}, "fit": "6 cells of ZnS(110) on 4 of RbDyS₂(10-11), with [1-10] along [01-1-1], in 124.4 Å² and 216 atoms; the film is strained by +4.8% and −3.0% in the plane and +0.2% along its normal", "values": {"valence_offset_eV": 0.1, "conduction_offset_eV": 0.36, "work_of_separation_J_per_m2": 0.4, "shortest_distance_across_A": 2.29, "interface_dipole_eV": 2.04, "alignment": "between types I and II, as the two valence edges are nearly level"}, "standard_errors": {}, "definitions": {"valence_offset_eV": "The film's valence edge less the substrate's.", "conduction_offset_eV": "The film's conduction edge less the substrate's.", "work_of_separation_J_per_m2": "The energy to part the interface into two relaxed slabs, with the film still strained.", "shortest_distance_across_A": "The shortest distance between an atom of the substrate and one of the film.", "interface_dipole_eV": "How far joining raises the film's levels against the substrate's, from where a common vacuum level puts them."}, "search": ["the learned potential PET-MAD, with D3's dispersion, relaxed 32 placings, and has a work of separation of 0.43 J/m² for this one", "RbDyS₂(10-11) is made neutral by a partly filled outer plane, and ends, before relaxing and in 2 cells of its face, in Rb, S₂ at 0.8 Å, Dy₂ at 1.7 Å, S₂ at 2.7 Å", "ZnS ends, before relaxing and in one cell of its face, in ZnS, ZnS at 1.9 Å", "the potential has no spin, and was given Y in place of Dy"], "other_endings": [], "bonding": "shortest distance across 2.29 Å (Zn–S, the film's atom first); contacts within 1.17 times their covalent radii and 0.7 Å of both atoms' shortest: Zn–S 2.4 per nm² at 2.29–2.40 Å, S–Dy 1.6 per nm² at 3.07–3.24 Å, S–Rb 5.6 per nm² at 3.07–3.59 Å, Zn–Rb 1.6 per nm² at 3.13–3.56 Å", "structure": {"cell_A": [[-2.021, 7.698, 0.0], [-14.144, -7.698, 0.0], [0.0, 0.0, 53.76]], "symbols": "Rb S S Dy Dy S S Rb Rb S S Dy Dy S S Rb Rb S S Dy Dy S S Rb Rb S S Dy Dy S S Rb Rb S S Dy Dy S S Rb Rb S S Dy Dy S S Rb Rb S S Dy Dy S S Rb Rb S S Dy Dy S S Rb Rb S S Dy Dy S S Rb Rb S S Dy Dy S S Rb Rb S S Dy Dy S S Rb Rb S S Dy Dy S S Rb Zn S Zn S Zn S Zn S Zn S Zn S Zn S Zn S Zn S Zn S Zn S Zn S Zn S Zn S Zn S Zn S Zn S Zn S Zn S Zn S Zn S Zn S Zn S Zn S Zn S Zn S Zn S Zn S Zn S Zn S Zn S Zn S Zn S Zn S Zn S Zn S Zn S Zn S Zn S Zn S Zn S Zn S Zn S Zn S Zn S Zn S Zn S Zn S Zn S Zn S Zn S Zn S Zn S Zn S Zn S Zn S Zn S Zn S Zn S Zn S", "substrate_atoms": 96, "positions_from_the_learned_potential_A": [[-6.09, 4.83, 7.03], [-2.05, -0.64, 8.06], [-6.03, -0.58, 8.03], [-8.1, 0.69, 9.13], [-4.03, 0.75, 9.17], [-6.08, 2.53, 9.85], [-2.0, 2.47, 9.91], [-3.99, 4.96, 10.59], [-6.11, -2.72, 10.57], [-2.01, 7.47, 11.61], [-4.05, -0.23, 11.62], [-6.06, 1.49, 12.46], [-2.02, 1.47, 12.47], [-4.04, 3.09, 13.4], [-8.08, 3.09, 13.4], [-2.02, 5.58, 14.2], [-4.04, -2.12, 14.2], [-6.06, 0.36, 15.0], [-2.02, 0.36, 15.0], [-4.04, 1.99, 15.93], [-8.08, 1.99, 15.93], [-2.02, 3.62, 16.86], [-6.06, 3.62, 16.86], [-6.06, -1.59, 17.66], [-4.04, 6.11, 17.66], [-4.04, 0.89, 18.46], [-8.08, 0.89, 18.46], [-2.02, 2.52, 19.39], [-6.06, 2.52, 19.39], [-8.08, 4.15, 20.32], [-4.04, 4.15, 20.32], [-4.04, -1.06, 21.12], [-2.02, 6.64, 21.12], [-2.02, 1.42, 21.92], [-6.06, 1.42, 21.92], [-8.04, 3.03, 22.86], [-4.04, 3.06, 22.94], [-6.07, 4.69, 23.9], [-2.06, 4.72, 23.83], [-2.0, -0.39, 24.88], [-5.95, -0.57, 24.8], [-8.02, 1.88, 25.38], [-4.01, 2.06, 25.55], [-6.06, 3.61, 26.45], [-1.94, 3.8, 26.42], [-4.05, 5.27, 27.27], [-6.36, -3.01, 27.59], [-7.25, 0.08, 28.06], [-12.15, -2.87, 7.03], [-10.13, -0.64, 8.06], [-14.11, -0.58, 8.03], [-14.16, -7.01, 9.13], [-12.11, 0.75, 9.17], [-12.14, -5.16, 9.85], [-10.09, 2.47, 9.91], [-10.05, -2.74, 10.59], [-14.2, -2.72, 10.57], [-8.07, -0.23, 11.61], [-12.14, -0.23, 11.62], [-12.13, -6.21, 12.46], [-10.1, 1.47, 12.47], [-10.1, -4.6, 13.4], [-14.14, -4.6, 13.4], [-8.08, -2.12, 14.2], [-12.12, -2.12, 14.2], [-14.14, 0.36, 15.0], [-10.1, 0.36, 15.0], [-12.12, 1.99, 15.93], [-14.14, -5.71, 15.93], [-8.08, -4.07, 16.86], [-12.12, -4.07, 16.86], [-14.14, -1.59, 17.66], [-10.1, -1.59, 17.66], [-12.12, 0.89, 18.46], [-14.14, -6.81, 18.46], [-10.1, 2.52, 19.39], [-12.12, -5.18, 19.39], [-14.14, -3.54, 20.32], [-10.1, -3.54, 20.32], [-12.12, -1.06, 21.12], [-8.08, -1.06, 21.12], [-10.1, 1.42, 21.92], [-12.12, -6.28, 21.92], [-14.2, -4.64, 22.85], [-10.1, -4.67, 22.79], [-12.15, -2.96, 23.59], [-8.02, -3.03, 23.7], [-10.06, -0.53, 24.46], [-14.33, -0.4, 24.54], [-14.17, -5.59, 25.45], [-12.21, 1.86, 25.29], [-12.1, -3.93, 26.01], [-8.17, -4.21, 26.09], [-10.05, -2.59, 26.77], [-13.96, -2.22, 26.99], [-11.81, -0.21, 27.86], [-1.19, -0.01, 46.21], [-2.64, 1.67, 46.73], [-13.95, -1.2, 44.8], [-13.66, -7.29, 44.71], [-0.83, 0.09, 42.8], [-3.58, 5.54, 42.84], [-3.85, 1.37, 40.92], [-13.67, -7.28, 40.92], [-0.82, 0.09, 39.02], [-2.55, 1.7, 39.02], [-13.96, -1.19, 37.11], [-13.67, -7.28, 37.11], [-0.82, 0.09, 35.21], [-3.56, 5.55, 35.21], [-13.92, -1.17, 33.23], [-13.67, -7.3, 33.27], [-0.79, -0.04, 31.33], [-3.61, 5.47, 31.38], [-14.46, -1.64, 29.29], [-13.87, -7.49, 29.29], [-6.24, -1.29, 46.21], [-7.69, 0.39, 46.73], [-4.86, 5.22, 44.8], [-4.57, -0.87, 44.71], [-5.88, -1.2, 42.8], [-6.61, -3.44, 42.84], [-8.91, 0.09, 40.92], [-4.57, -0.87, 40.92], [-5.87, -1.19, 39.02], [-7.6, 0.42, 39.02], [-4.86, 5.22, 37.11], [-4.57, -0.87, 37.11], [-5.87, -1.19, 35.21], [-6.59, -3.43, 35.21], [-4.86, 5.23, 33.32], [-4.55, -0.87, 33.36], [-5.73, -1.15, 31.39], [-6.51, -3.34, 31.48], [-4.86, 5.25, 29.42], [-4.54, -0.81, 29.47], [-11.29, -2.57, 46.21], [-12.74, -0.9, 46.73], [-7.89, -3.76, 44.8], [-9.62, -2.16, 44.71], [-10.93, -2.48, 42.8], [-11.66, -4.72, 42.84], [-13.96, -1.19, 40.92], [-9.63, -2.15, 40.92], [-10.93, -2.47, 39.02], [-12.66, -0.87, 39.02], [-7.9, -3.76, 37.11], [-9.63, -2.15, 37.11], [-10.93, -2.47, 35.21], [-11.65, -4.72, 35.21], [-7.91, -3.76, 33.3], [-9.67, -2.16, 33.31], [-11.0, -2.41, 31.37], [-11.74, -4.69, 31.32], [-7.73, -3.36, 29.51], [-9.53, -1.8, 29.73], [-2.2, 3.84, 46.21], [-3.65, 5.52, 46.73], [-12.94, -5.05, 44.8], [-14.67, -3.44, 44.71], [-1.84, 3.94, 42.8], [-2.57, 1.69, 42.84], [-4.86, 5.22, 40.92], [-14.68, -3.43, 40.92], [-1.83, 3.94, 39.02], [-3.56, 5.55, 39.02], [-12.95, -5.04, 37.11], [-14.68, -3.43, 37.11], [-1.83, 3.94, 35.21], [-2.55, 1.7, 35.21], [-12.96, -5.04, 33.32], [-14.67, -3.42, 33.3], [-1.93, 3.85, 31.5], [-2.54, 1.6, 31.54], [-13.44, -5.38, 29.93], [-15.08, -3.88, 29.43], [-7.25, 2.56, 46.21], [-6.68, -3.46, 46.73], [-3.85, 1.37, 44.8], [-5.58, 2.98, 44.71], [-6.89, 2.65, 42.8], [-7.62, 0.41, 42.84], [-7.9, -3.76, 40.92], [-5.58, 2.98, 40.92], [-6.89, 2.66, 39.02], [-6.59, -3.43, 39.02], [-3.85, 1.37, 37.11], [-5.58, 2.98, 37.11], [-6.89, 2.66, 35.21], [-7.6, 0.42, 35.21], [-3.89, 1.36, 33.38], [-5.56, 3.01, 33.32], [-6.82, 2.79, 31.37], [-7.45, 0.54, 31.57], [-4.11, 1.33, 29.95], [-5.63, 2.91, 29.35], [-12.3, 1.28, 46.21], [-11.73, -4.74, 46.73], [-8.9, 0.09, 44.8], [-10.63, 1.69, 44.71], [-11.94, 1.37, 42.8], [-12.67, -0.87, 42.84], [-12.95, -5.04, 40.92], [-10.64, 1.7, 40.92], [-11.94, 1.37, 39.02], [-11.65, -4.72, 39.02], [-8.91, 0.09, 37.11], [-10.64, 1.7, 37.11], [-11.94, 1.37, 35.21], [-12.66, -0.87, 35.21], [-8.93, 0.08, 33.36], [-10.69, 1.68, 33.23], [-12.03, 1.43, 31.27], [-12.81, -0.89, 31.14], [-9.34, 0.36, 30.35], [-10.56, 2.06, 29.49]], "relaxed_positions_A": [[-6.09, 4.83, 7.03], [-2.05, -0.64, 8.06], [-6.03, -0.58, 8.03], [-8.1, 0.69, 9.13], [-4.03, 0.75, 9.17], [-6.08, 2.53, 9.85], [-2.0, 2.47, 9.91], [-3.99, 4.96, 10.59], [-6.11, -2.72, 10.57], [-2.01, 7.47, 11.61], [-4.05, -0.23, 11.62], [-6.06, 1.49, 12.46], [-2.02, 1.47, 12.47], [-4.04, 3.09, 13.4], [-8.08, 3.09, 13.4], [-2.02, 5.58, 14.2], [-4.04, -2.12, 14.2], [-6.06, 0.36, 15.0], [-2.02, 0.36, 15.0], [-4.04, 1.99, 15.93], [-8.08, 1.99, 15.93], [-2.02, 3.62, 16.86], [-6.06, 3.62, 16.86], [-6.06, -1.59, 17.66], [-4.04, 6.11, 17.66], [-4.04, 0.89, 18.46], [-8.08, 0.89, 18.46], [-2.02, 2.52, 19.39], [-6.06, 2.52, 19.39], [-8.08, 4.15, 20.32], [-4.04, 4.15, 20.32], [-4.04, -1.06, 21.12], [-2.02, 6.64, 21.12], [-2.02, 1.42, 21.92], [-6.06, 1.42, 21.92], [-8.04, 3.02, 22.85], [-4.05, 3.05, 22.91], [-6.06, 4.68, 23.89], [-2.06, 4.72, 23.82], [-2.0, -0.39, 24.88], [-5.95, -0.56, 24.77], [-8.02, 1.89, 25.36], [-4.02, 2.06, 25.54], [-6.06, 3.62, 26.41], [-1.95, 3.79, 26.36], [-4.04, 5.26, 27.27], [-6.35, -3.04, 27.6], [-7.26, 0.06, 28.03], [-12.15, -2.87, 7.03], [-10.13, -0.64, 8.06], [-14.11, -0.58, 8.03], [-14.16, -7.01, 9.13], [-12.11, 0.75, 9.17], [-12.14, -5.16, 9.85], [-10.09, 2.47, 9.91], [-10.05, -2.74, 10.59], [-14.2, -2.72, 10.57], [-8.07, -0.23, 11.61], [-12.14, -0.23, 11.62], [-12.13, -6.21, 12.46], [-10.1, 1.47, 12.47], [-10.1, -4.6, 13.4], [-14.14, -4.6, 13.4], [-8.08, -2.12, 14.2], [-12.12, -2.12, 14.2], [-14.14, 0.36, 15.0], [-10.1, 0.36, 15.0], [-12.12, 1.99, 15.93], [-14.14, -5.71, 15.93], [-8.08, -4.07, 16.86], [-12.12, -4.07, 16.86], [-14.14, -1.59, 17.66], [-10.1, -1.59, 17.66], [-12.12, 0.89, 18.46], [-14.14, -6.81, 18.46], [-10.1, 2.52, 19.39], [-12.12, -5.18, 19.39], [-14.14, -3.54, 20.32], [-10.1, -3.54, 20.32], [-12.12, -1.06, 21.12], [-8.08, -1.06, 21.12], [-10.1, 1.42, 21.92], [-12.12, -6.28, 21.92], [-14.19, -4.64, 22.84], [-10.1, -4.67, 22.77], [-12.14, -2.97, 23.59], [-8.03, -3.03, 23.69], [-10.06, -0.52, 24.45], [-14.33, -0.4, 24.53], [-14.17, -5.59, 25.43], [-12.21, 1.86, 25.29], [-12.09, -3.94, 26.0], [-8.17, -4.2, 26.06], [-10.04, -2.58, 26.76], [-13.96, -2.23, 26.98], [-11.81, -0.21, 27.85], [-1.19, -0.01, 46.22], [-2.64, 1.67, 46.74], [-13.95, -1.2, 44.81], [-13.67, -7.29, 44.72], [-0.83, 0.08, 42.81], [-3.58, 5.54, 42.85], [-3.86, 1.37, 40.93], [-13.67, -7.29, 40.93], [-0.83, 0.09, 39.03], [-2.56, 1.69, 39.03], [-13.96, -1.2, 37.12], [-13.67, -7.29, 37.12], [-0.83, 0.09, 35.22], [-3.57, 5.54, 35.22], [-13.92, -1.17, 33.23], [-13.67, -7.3, 33.29], [-0.8, -0.04, 31.34], [-3.62, 5.47, 31.39], [-14.49, -1.65, 29.25], [-13.86, -7.48, 29.31], [-6.24, -1.29, 46.22], [-7.69, 0.38, 46.74], [-4.86, 5.21, 44.81], [-4.57, -0.88, 44.72], [-5.88, -1.2, 42.81], [-6.61, -3.44, 42.85], [-8.91, 0.09, 40.93], [-4.58, -0.87, 40.93], [-5.88, -1.2, 39.03], [-7.61, 0.41, 39.03], [-4.87, 5.22, 37.12], [-4.58, -0.87, 37.12], [-5.88, -1.2, 35.22], [-6.6, -3.44, 35.22], [-4.86, 5.23, 33.33], [-4.56, -0.87, 33.37], [-5.74, -1.16, 31.4], [-6.51, -3.34, 31.48], [-4.86, 5.23, 29.41], [-4.53, -0.82, 29.47], [-11.29, -2.58, 46.22], [-12.74, -0.9, 46.74], [-7.89, -3.77, 44.81], [-9.62, -2.16, 44.72], [-10.94, -2.48, 42.81], [-11.66, -4.73, 42.85], [-13.96, -1.2, 40.93], [-9.63, -2.15, 40.93], [-10.93, -2.48, 39.03], [-12.66, -0.87, 39.03], [-7.9, -3.76, 37.12], [-9.63, -2.15, 37.12], [-10.93, -2.48, 35.22], [-11.65, -4.72, 35.22], [-7.91, -3.76, 33.3], [-9.67, -2.17, 33.32], [-11.01, -2.4, 31.37], [-11.73, -4.69, 31.33], [-7.71, -3.38, 29.5], [-9.52, -1.83, 29.74], [-2.2, 3.84, 46.22], [-3.65, 5.52, 46.74], [-12.94, -5.05, 44.81], [-14.68, -3.44, 44.72], [-1.84, 3.93, 42.81], [-2.57, 1.69, 42.85], [-4.87, 5.22, 40.93], [-14.68, -3.44, 40.93], [-1.84, 3.94, 39.03], [-3.57, 5.54, 39.03], [-12.95, -5.04, 37.12], [-14.68, -3.44, 37.12], [-1.84, 3.94, 35.22], [-2.56, 1.69, 35.22], [-12.96, -5.05, 33.32], [-14.67, -3.42, 33.31], [-1.94, 3.85, 31.51], [-2.54, 1.59, 31.55], [-13.43, -5.36, 29.94], [-15.09, -3.89, 29.45], [-7.25, 2.56, 46.22], [-6.68, -3.46, 46.74], [-3.85, 1.37, 44.81], [-5.58, 2.97, 44.72], [-6.89, 2.65, 42.81], [-7.62, 0.4, 42.85], [-7.9, -3.76, 40.93], [-5.59, 2.98, 40.93], [-6.89, 2.65, 39.03], [-6.6, -3.44, 39.03], [-3.86, 1.37, 37.12], [-5.59, 2.98, 37.12], [-6.89, 2.65, 35.22], [-7.61, 0.41, 35.22], [-3.9, 1.35, 33.39], [-5.56, 3.0, 33.33], [-6.83, 2.79, 31.37], [-7.46, 0.53, 31.58], [-4.1, 1.33, 29.95], [-5.64, 2.9, 29.36], [-12.3, 1.27, 46.22], [-11.73, -4.75, 46.74], [-8.9, 0.08, 44.81], [-10.63, 1.69, 44.72], [-11.95, 1.37, 42.81], [-12.67, -0.88, 42.85], [-12.95, -5.04, 40.93], [-10.64, 1.69, 40.93], [-11.94, 1.37, 39.03], [-11.65, -4.72, 39.03], [-8.91, 0.09, 37.12], [-10.64, 1.69, 37.12], [-11.94, 1.37, 35.22], [-12.66, -0.87, 35.22], [-8.93, 0.07, 33.37], [-10.69, 1.67, 33.25], [-12.03, 1.41, 31.28], [-12.81, -0.89, 31.15], [-9.34, 0.33, 30.36], [-10.55, 2.04, 29.51]], "largest_force_eV_per_A": 0.055}, "notes_on_the_results": {"warnings": ["RbDyS₂'s bare levels, and so the dipole, are those of its partly filled plane, and may be far from a real surface's. So may the line-up, where the crystals hardly bond.", "The joined cell has rearranged, moving an atom of Rb in RbDyS₂ by 3.2 Å, and another search could end elsewhere."]}, "run_times": ["structure search with the learned potential PET-MAD and D3 (216 atoms): 546 s on 16 vCPUs (AMD EPYC).", "r²SCAN+rVV10 potentials and edges of a bulk crystal in our DFT code, 2 runs (2 to 4 atoms): 4 s each on 16 vCPUs (AMD EPYC).", "HSE06 band edges of a bulk crystal in our DFT code (4 atoms): 16 s on 16 vCPUs (AMD EPYC).", "HSE06 band edges of a bulk crystal in our DFT code (2 atoms): 9 s on 16 vCPUs (Intel Xeon).", "r²SCAN+rVV10 relaxation of a slab in our DFT code, 3 runs (96 to 216 atoms): 93 to 1,145 s each on 16 vCPUs (Intel Xeon).", "r²SCAN+rVV10 single point of a slab in our DFT code (216 atoms): 214 s on 60 vCPUs (Intel Xeon).", "r²SCAN+rVV10 single point of a slab in our DFT code, 2 runs (96 to 120 atoms): 134 to 154 s each on 16 vCPUs (Intel Xeon)."]}